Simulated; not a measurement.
{"property": "energy of slip along a plane", "host": "Ge", "host_structure": "diamond-cubic", "slip": "slip by 1/6[1 1 -2] on (1 1 1), in the glide set", "condition": "+2% of biaxial strain", "series": ["The slip by 1/6[1 1 -2] on (1 1 1), in the glide set in diamond-cubic Ge, by biaxial strain"], "definition": "It's the generalised stacking-fault energy: the excess over the perfect crystal, for each unit of area, as the crystal above a plane slips on that below. Its highest value is the unstable fault energy, and isn't a dislocation's Peierls barrier. On the straight path the atoms and the cell relax only along the normal. No atom relaxes along the vector, and the plane keeps its smallest cell, so a lower route may exist. The strain lies in the fault's plane, and the crystal is free along the normal.", "method": "r²SCAN, with plane waves and PAW, in a leaning periodic cell of 14 atoms with no vacuum, and one slip plane in its 23 Å. The learned potential PET-MAD mapped 99 shifts, up to 0.8 Å to either side of the straight path, in the unstrained neutral crystal. It found no route over 4% lower, and r²SCAN's top fell by under 2% when it was shaken and freed sideways. The plane waves faded out smoothly about a cutoff of 360 eV, with Gaussian smearing of 0.05 eV, and energies are taken to zero width. It was relaxed on 7×7×2 (generalised) k-points, and its energy is on 11×11×3 (generalised). The DFT code's search for lower electronic states ran on each final structure, and included magnetic ones. HSE06, PBEsol and LDA repeated the highest points and the end as single points on r²SCAN's structures, at 300, 300 and 300 eV. The structures were scaled by 1.000 for PBEsol and 0.991 for LDA, which brings the pure host to that functional's own volume. HSE06 took the coarser mesh, and its energies add r²SCAN's change from that to the finer one. There is no spin–orbit coupling, and no vibration or temperature. Neighbours are listed out to 3.00 Å, or to 1.22 times the nearest one's distance if that is more.", "known_errors": "The energy of slip hasn't been checked against measurements. Cells half as long again moved six curves' tops by 0.3% on average. A search on a wider grid, with about four times the points, found no lower unbroken path for any of 20 curves drawn at random. The effect of strain or of carriers hasn't been checked against measurements.", "doubts": ["Some of these results are doubtful; see the notes after them."], "geometry_r2SCAN": {"vector_in_the_printed_cells_ang": [2.047, 1.182, 0.0], "its_length_ang": 2.364, "gap_between_the_atomic_planes_ang": 0.793}, "straight_path": {"highest_energy_mJ_per_m2": {"r2SCAN": 1537, "HSE06": 1617, "PBEsol": 1379, "LDA": 1436}, "its_share_of_the_vector": 0.5, "steepest_slope_r2SCAN_GPa": 20.87, "curve_r2SCAN": {"share_of_the_vector": [0.1, 0.2, 0.3, 0.4, 0.5, 0.6, 0.7, 0.8, 0.9, 1.0], "energy_mJ_per_m2": [236, 709, 1141, 1420, 1537, 1459, 1198, 776, 325, 96.6], "restoring_stress_GPa": [17.39, 19.77, 15.26, 8.44, 0.94, -7.42, -14.64, -18.8, -17.05, 0.0], "expansion_along_the_normal_ang": [0.02, 0.19, 0.27, 0.29, 0.1, 0.06, 0.04], "gap_on_the_mesh_eV": [0.0, 0.0, 0.0, 0.0, 0.0, 0.0, 0.0, 0.0, 0.0], "shortest_distance_across_the_plane_ang": ["Ge–Ge 2.41", "Ge–Ge 2.37", "Ge–Ge 2.36", "Ge–Ge 2.36", "Ge–Ge 2.36", "Ge–Ge 2.36", "Ge–Ge 2.36", "Ge–Ge 2.37", "Ge–Ge 2.41", "Ge–Ge 2.50"]}, "at_the_highest_point_r2SCAN": {"on_the_coarser_mesh_mJ_per_m2": 1511, "nearest_inequivalent_atoms": [{"element": "Ge", "height_ang": -3.81, "neighbours_ang": "1 Ge at 2.468, 3 Ge at 2.489", "bader_charge_e": 0.02}, {"element": "Ge", "height_ang": -3.03, "neighbours_ang": "1 Ge at 2.444, 3 Ge at 2.489", "bader_charge_e": 0.02}, {"element": "Ge", "height_ang": -0.59, "neighbours_ang": "2 Ge at 2.362, 1 Ge at 2.444", "bader_charge_e": -0.04}], "cell_ang": [[4.094, 0.0, 0.0], [2.047, 3.546, 0.0], [-1.024, 1.773, 23.083]], "atoms_ang": ["Ge 2.047 1.182 0.250", "Ge 2.047 1.182 2.716", "Ge 4.094 2.364 3.498", "Ge 4.094 2.364 5.966", "Ge 2.047 3.546 6.744", "Ge 2.047 3.546 9.188", "Ge 3.071 1.773 10.365", "Ge 3.071 1.773 12.809", "Ge 1.024 2.955 13.587", "Ge 1.024 2.955 16.055", "Ge 3.071 4.137 16.837", "Ge 3.071 4.137 19.303", "Ge 3.071 1.773 20.085", "Ge 3.071 1.773 22.550"]}}, "energy_at_the_straight_path's_end_mJ_per_m2": {"r2SCAN": 96.6, "HSE06": 87.4, "PBEsol": 85.7, "LDA": 89.1}, "perfect_crystal_r2SCAN": {"space_group": "Fd-3m (227)", "unstrained_cell_to_which_the_indices_refer": {"a_ang": 5.677, "b_ang": 5.677, "c_ang": 5.677, "alpha": 90.0, "beta": 90.0, "gamma": 90.0}, "bulk_modulus_at_fixed_shape_and_sites_GPa": 72, "unstrained_gap_eV": 0.36, "stress_xx_yy_zz_GPa_tension_positive": [3.2, 3.2, 0.0], "atoms": [{"element": "Ge", "neighbours_ang": "1 Ge at 2.463, 3 Ge at 2.493", "bader_charge_e": 0.0}]}, "notes_on_the_results": {"doubts": ["In HSE06 the DFT code warned of gap_may_close. That is a numerical caution on a cell with little or no gap, and not a finding."]}, "run_times": ["r²SCAN relaxation of the perfect crystal, in the DFT code (2 atoms): 8 s on 8 vCPUs (AMD EPYC).", "a search of paths of slip on the learned potential PET-MAD (8 atoms): 23 s on 16 vCPUs (AMD EPYC).", "r²SCAN single points of the perfect crystal, in the DFT code (14 atoms): 61 s on 8 vCPUs (AMD EPYC 9755).", "r²SCAN relaxations and single points along a slip, in the DFT code, 2 runs (14 atoms): 246 to 1,029 s each on 16 vCPUs (Intel Xeon Platinum 8375C).", "HSE06 single points on r²SCAN's structures, in the DFT code (14 atoms): 456 s on 16 vCPUs (AMD EPYC 9755).", "PBEsol search for the perfect crystal's volume, in the DFT code (2 atoms): 3 s on 8 vCPUs (AMD EPYC).", "PBEsol single points on r²SCAN's structures, in the DFT code (14 atoms): 76 s on 16 vCPUs (AMD EPYC 9755).", "LDA search for the perfect crystal's volume, in the DFT code (2 atoms): 4 s on 8 vCPUs (AMD EPYC).", "LDA single points on r²SCAN's structures, in the DFT code (14 atoms): 77 s on 16 vCPUs (AMD EPYC 9755)."]}